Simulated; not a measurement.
{"material": "P2₁/c As₂Se₃(010) on Fddd InOF(101)", "family": "junctions of semiconductors and insulators", "design": {"substrate": "InOF", "film": "As2Se3", "fit": 1}, "method": "One abrupt interface between two stoichiometric slabs in vacuum, at 0 K, with the film strained to the substrate. Indices are on the axes of each space group's standard setting. Each crystal was relaxed beforehand in r²SCAN+rVV10 in VASP. The learned potential PET-MAD ranked its faces and endings, and with D3 chose the arrangement, and but for magnetic metals and some other magnets set the film's thinning and inner displacements and each slab's far face, which DFT holds as they are. r²SCAN+rVV10 in our DFT code (PAW, 480 eV, dipole correction) relaxed up to 6 Å on each side of the interface, and the same atoms of each slab alone, for up to three pairs of endings. The values are those of the pair with the highest work of separation less the cost of its two cuts, which is the potential's less what the bare slabs gain in DFT. Band edges are those of the unstrained bulk crystals in HSE06, plus any spin–orbit shift from r²SCAN in VASP, lined up by the atoms' potentials in each slab's middle, and followed to the interface along any field there.", "check_against_measurements": {"summary": "The valence offsets were compared with published measurements on 103 pairs, whatever face was measured, and the conduction offsets on 40, many of them derived from measured gaps. They were 0.91 and 0.93 eV off (root mean square). Half of the valence offsets were within 0.38 eV, but 19 missed by over 1 eV, and the worst by 3.9 eV. Sorted afterwards, those with a face that is said to be made neutral by a partly filled plane, or with a warning of a field, did no better than predicting no change, and those with a gap of over 6 eV were about 1.2 eV off. The work and the dipole are unchecked. About a fifth of the library was added after this comparison: most of its magnets, ordered alloys and semimetals, every crystal of over 24 atoms, and those with Pr, Nd or a noble gas.", "properties": {"valence offset": {"bar": "missed, with a mean error in a change of 0.92 eV, against a bar of 0.35 and 1.76 for predicting no change", "least_change_taken_as_resolved": "0.95 eV"}, "conduction offset": {"bar": "missed, with a mean error in a change of 0.70 eV, against a bar of 0.35 and 1.42 for predicting no change", "least_change_taken_as_resolved": "0.95 eV"}}}, "known_limit": "Our DFT code often warns that a k-mesh, which is shifted off Γ, lacks the crystal's symmetry. For 107 bulk crystals with that warning, the HSE06 gaps were within 0.1 eV of VASP's. Its effect on the slabs is untested.", "warnings": ["Nothing tests how far the two crystals would react in time, or whether this interface could be grown. Other faces, endings or oxygen contents can give very different values."], "caution": "Some of these results are doubtful; see the notes after them.", "substrate": {"formula": "InOF", "space_group": "Fddd", "lattice_lengths_A": [7.045, 8.39, 10.218], "face": "(101)", "cells_in_the_ending": 1, "outer_planes_before_relaxing": "F, O₂ at 0.7 Å, In₄F₂ at 1.5 Å, O₂ at 2.2 Å (the cut goes through a plane of F₂, and leaves it partly filled, with F)", "on_the_relaxed_bare_face": "each element's outermost atom lies at a depth of 0.0 Å for F, 0.6 Å for O and 1.2 Å for In", "hse06_gap_eV": 3.14, "r2scan_rvv10_gap_without_spin_orbit_coupling_eV": 2.12, "spin_orbit_coupling_included": true, "bare_ionisation_energy_eV": 8.41, "bare_electron_affinity_eV": 5.27}, "film": {"formula": "As2Se3", "space_group": "P2_1/c", "lattice_lengths_A": [4.306, 9.982, 12.828], "face": "(010)", "cells_in_the_ending": 1, "outer_planes_before_relaxing": "Se₂, As₂Se at 1.0 Å, As₂Se at 2.2 Å, Se₂ at 3.0 Å", "on_the_relaxed_bare_face": "each element's outermost atom lies at a depth of 0.0 Å for Se and 0.8 Å for As", "note": "The lattice lengths are the unstrained crystal's, and the bare levels the strained film's.", "hse06_gap_eV": 1.96, "r2scan_rvv10_gap_without_spin_orbit_coupling_eV": 1.47, "spin_orbit_coupling_included": true, "bare_ionisation_energy_eV": 5.67, "bare_electron_affinity_eV": 3.7}, "fit": "2 cells of As₂Se₃(010) on 2 of InOF(101), with [100] along [010], in 104.1 Å² and 268 atoms; the film is strained by +2.4% and −2.6% in the plane and +0.0% along its normal", "values": {"valence_offset_eV": 2.12, "conduction_offset_eV": 0.94, "work_of_separation_J_per_m2": 0.4, "shortest_distance_across_A": 2.74, "interface_dipole_eV": -0.62, "alignment": "staggered (type II), with the lower conduction edge in InOF and the higher valence edge in As₂Se₃"}, "standard_errors": {}, "definitions": {"valence_offset_eV": "The film's valence edge less the substrate's.", "conduction_offset_eV": "The film's conduction edge less the substrate's.", "work_of_separation_J_per_m2": "The energy to part the interface into two relaxed slabs, with the film still strained.", "shortest_distance_across_A": "The shortest distance between an atom of the substrate and one of the film.", "interface_dipole_eV": "How far joining raises the film's levels against the substrate's, from where a common vacuum level puts them."}, "search": ["the learned potential PET-MAD, with D3's dispersion, relaxed 32 placings, and has a work of separation of 0.42 J/m² for this one", "InOF ends, before relaxing and in one cell of its face, in F, O₂ at 0.7 Å, In₄F₂ at 1.5 Å, O₂ at 2.2 Å (the cut goes through a plane of F₂, and leaves it partly filled, with F)", "As₂Se₃ ends, before relaxing and in one cell of its face, in Se₂, As₂Se at 1.0 Å, As₂Se at 2.2 Å, Se₂ at 3.0 Å"], "other_endings": [], "bonding": "shortest distance across 2.74 Å (Se–O, the film's atom first); contacts within 1.17 times their covalent radii and 0.7 Å of both atoms' shortest: none", "structure": {"cell_A": [[0.0, 8.39, 0.0], [-12.412, 0.0, 0.0], [0.0, 0.0, 60.48]], "symbols": "F O O In In In In F F O O F F O O In In In In F F O O F F O O In In In In F F O O F F O O In In In In F F O O F F O O In In In In F F O O F F O O In In In In F F O O F F O O In In In In F F O O F F O O In In In In F F O O F F O O In In In In F F O O F F O O In In In In F F O O F F O O In In In In F F O O F F O O In In In In F F O O F F O O In In In In F F O O F F O O In In In In F F O O F Se Se As As Se Se As As Se Se Se Se As As Se Se As As Se Se Se Se As As Se Se As As Se Se Se Se As As Se Se As As Se Se Se Se As As Se Se As As Se Se Se Se As As Se Se As As Se Se Se Se As As Se Se As As Se Se Se Se As As Se Se As As Se Se Se Se As As Se Se As As Se Se Se Se As As Se Se As As Se Se", "substrate_atoms": 168, "positions_from_the_learned_potential_A": [[-4.8, 7.46, 7.87], [-4.68, 2.11, 8.46], [-1.51, 8.34, 8.49], [-3.65, 3.74, 9.26], [-0.3, 6.76, 9.13], [-3.53, 0.33, 9.07], [-0.36, 1.6, 9.3], [-5.28, 5.07, 8.9], [-2.06, 5.06, 8.82], [-5.42, 0.04, 10.13], [-2.33, 2.13, 9.93], [-6.08, 3.18, 10.69], [-3.08, 7.16, 10.55], [-0.46, 6.26, 11.24], [-3.58, 4.21, 11.32], [-5.51, 7.97, 12.14], [-2.41, 2.51, 12.09], [-5.54, 4.62, 12.15], [-2.42, 5.9, 12.1], [-0.87, 1.06, 12.12], [-3.88, 1.0, 12.18], [-1.29, 4.21, 12.91], [-4.38, 6.29, 12.92], [-1.86, 7.34, 13.56], [-4.97, 3.15, 13.56], [-2.46, 2.1, 14.22], [-5.56, 0.0, 14.22], [-1.31, 3.78, 15.02], [-4.41, 6.71, 15.02], [-1.31, 0.42, 15.02], [-4.41, 1.68, 15.02], [-2.86, 5.24, 15.02], [-5.97, 5.24, 15.02], [-3.26, 0.0, 15.81], [-0.16, 2.1, 15.81], [-3.86, 3.15, 16.46], [-0.76, 7.34, 16.46], [-4.46, 6.29, 17.12], [-1.36, 4.2, 17.12], [-3.31, 7.97, 17.92], [-0.21, 2.52, 17.92], [-3.31, 4.61, 17.92], [-0.21, 5.87, 17.92], [-4.86, 1.05, 17.92], [-1.76, 1.05, 17.92], [-5.26, 4.2, 18.71], [-2.16, 6.29, 18.71], [-5.86, 7.34, 19.37], [-2.76, 3.15, 19.37], [-0.25, 2.1, 20.02], [-3.36, 0.0, 20.02], [-5.31, 3.78, 20.82], [-2.21, 6.71, 20.82], [-5.31, 0.42, 20.82], [-2.21, 1.68, 20.82], [-0.66, 5.24, 20.82], [-3.76, 5.24, 20.82], [-1.06, 0.0, 21.61], [-4.16, 2.1, 21.61], [-1.66, 3.15, 22.27], [-4.76, 7.34, 22.27], [-2.26, 6.3, 22.92], [-5.32, 4.21, 22.93], [-1.14, 7.96, 23.71], [-4.19, 2.54, 23.73], [-1.08, 4.63, 23.61], [-4.21, 5.9, 23.73], [-2.63, 1.1, 23.83], [-5.71, 1.06, 23.79], [-3.01, 4.24, 24.5], [-6.16, 6.26, 24.6], [-3.58, 7.25, 25.22], [-0.53, 3.35, 25.25], [-4.26, 2.19, 25.9], [-1.19, 8.26, 25.83], [-2.84, 3.8, 26.54], [-6.36, 6.79, 26.68], [-3.13, 0.42, 26.67], [-6.24, 1.63, 26.49], [-4.44, 5.04, 27.05], [-1.34, 5.33, 27.06], [-5.15, 8.36, 27.27], [-1.86, 2.16, 27.33], [-2.49, 7.8, 28.38], [-11.0, 7.46, 7.87], [-10.89, 2.11, 8.46], [-7.72, 8.34, 8.49], [-9.86, 3.74, 9.26], [-6.51, 6.76, 9.13], [-9.73, 0.33, 9.07], [-6.57, 1.6, 9.3], [-11.49, 5.07, 8.9], [-8.27, 5.06, 8.82], [-11.62, 0.04, 10.13], [-8.53, 2.13, 9.93], [-12.28, 3.18, 10.69], [-9.29, 7.16, 10.55], [-6.67, 6.26, 11.24], [-9.79, 4.21, 11.32], [-11.71, 7.97, 12.14], [-8.61, 2.51, 12.09], [-11.74, 4.62, 12.15], [-8.62, 5.9, 12.1], [-7.07, 1.06, 12.12], [-10.08, 1.0, 12.18], [-7.5, 4.21, 12.91], [-10.59, 6.29, 12.92], [-8.07, 7.34, 13.56], [-11.17, 3.15, 13.56], [-8.67, 2.1, 14.22], [-11.77, 0.0, 14.22], [-7.52, 3.78, 15.02], [-10.62, 6.71, 15.02], [-7.52, 0.42, 15.02], [-10.62, 1.68, 15.02], [-9.07, 5.24, 15.02], [-12.17, 5.24, 15.02], [-9.47, 0.0, 15.81], [-6.37, 2.1, 15.81], [-10.07, 3.15, 16.46], [-6.97, 7.34, 16.46], [-10.67, 6.29, 17.12], [-7.56, 4.2, 17.12], [-9.52, 7.97, 17.92], [-6.41, 2.52, 17.92], [-9.52, 4.61, 17.92], [-6.41, 5.87, 17.92], [-11.07, 1.05, 17.92], [-7.96, 1.05, 17.92], [-11.47, 4.2, 18.71], [-8.37, 6.29, 18.71], [-12.07, 7.34, 19.37], [-8.96, 3.15, 19.37], [-6.46, 2.1, 20.02], [-9.56, 0.0, 20.02], [-11.52, 3.78, 20.82], [-8.41, 6.71, 20.82], [-11.52, 0.42, 20.82], [-8.41, 1.68, 20.82], [-6.86, 5.24, 20.82], [-9.96, 5.24, 20.82], [-7.26, 0.0, 21.61], [-10.37, 2.1, 21.61], [-7.86, 3.15, 22.27], [-10.96, 7.34, 22.27], [-8.43, 6.29, 22.92], [-11.53, 4.17, 22.92], [-7.28, 7.98, 23.67], [-10.39, 2.51, 23.72], [-7.28, 4.63, 23.66], [-10.38, 5.87, 23.65], [-8.99, 0.94, 23.67], [-12.03, 1.1, 23.91], [-9.23, 4.21, 24.51], [-12.34, 6.25, 24.47], [-9.91, 7.11, 25.35], [-6.78, 3.2, 25.15], [-10.47, 2.13, 25.88], [-7.44, 0.04, 25.67], [-9.13, 3.72, 26.56], [-12.2, 6.67, 26.51], [-9.29, 0.38, 26.71], [-0.04, 1.58, 26.43], [-10.78, 5.04, 26.97], [-7.54, 5.06, 26.97], [-11.29, 8.34, 27.34], [-8.11, 2.11, 27.38], [-8.1, 7.44, 27.92], [-4.64, 0.58, 52.61], [-11.49, 0.6, 52.48], [-6.34, 2.12, 51.75], [-9.8, 2.13, 51.61], [-1.84, 7.02, 51.58], [-8.05, 0.72, 50.62], [-3.57, 0.04, 50.54], [-0.18, 0.02, 50.43], [-5.26, 6.88, 49.69], [-10.86, 6.89, 49.53], [-2.08, 2.41, 47.66], [-7.66, 2.39, 47.38], [-0.35, 0.9, 46.78], [-9.35, 0.87, 46.56], [-4.9, 0.16, 46.55], [-11.11, 2.27, 45.56], [-3.14, 7.15, 45.55], [-6.56, 7.19, 45.33], [-1.45, 0.29, 44.73], [-8.29, 0.32, 44.46], [-4.55, 0.47, 42.66], [-11.4, 0.5, 42.39], [-6.28, 1.99, 41.79], [-9.7, 2.02, 41.57], [-1.73, 6.91, 41.56], [-7.94, 0.62, 40.57], [-3.49, 8.32, 40.55], [-0.08, 8.28, 40.34], [-5.19, 6.79, 39.74], [-10.76, 6.76, 39.47], [-2.08, 2.41, 37.67], [-7.66, 2.39, 37.4], [-0.35, 0.9, 36.8], [-9.35, 0.87, 36.58], [-4.9, 0.16, 36.57], [-11.11, 2.27, 35.58], [-3.14, 7.15, 35.56], [-6.56, 7.19, 35.35], [-1.45, 0.29, 34.75], [-8.29, 0.32, 34.47], [-4.62, 0.6, 32.56], [-11.48, 0.7, 32.42], [-6.32, 2.11, 31.72], [-9.72, 2.17, 31.58], [-1.82, 7.07, 31.46], [-8.01, 0.7, 30.63], [-3.54, 0.05, 30.36], [-0.09, 0.04, 30.33], [-5.32, 6.88, 29.75], [-10.71, 6.94, 29.68], [-4.64, 4.78, 52.61], [-11.49, 4.8, 52.48], [-6.34, 6.31, 51.75], [-9.8, 6.33, 51.61], [-1.84, 2.83, 51.58], [-8.05, 4.92, 50.62], [-3.57, 4.23, 50.54], [-0.18, 4.21, 50.43], [-5.26, 2.69, 49.69], [-10.86, 2.7, 49.53], [-2.08, 6.61, 47.66], [-7.66, 6.59, 47.38], [-0.35, 5.1, 46.78], [-9.35, 5.06, 46.56], [-4.9, 4.35, 46.55], [-11.11, 6.46, 45.56], [-3.14, 2.95, 45.55], [-6.56, 2.99, 45.33], [-1.45, 4.48, 44.73], [-8.29, 4.51, 44.46], [-4.55, 4.66, 42.66], [-11.4, 4.69, 42.39], [-6.28, 6.18, 41.79], [-9.7, 6.22, 41.57], [-1.73, 2.72, 41.56], [-7.94, 4.82, 40.57], [-3.49, 4.12, 40.55], [-0.08, 4.08, 40.34], [-5.19, 2.6, 39.74], [-10.76, 2.56, 39.47], [-2.08, 6.61, 37.67], [-7.66, 6.59, 37.4], [-0.35, 5.1, 36.8], [-9.35, 5.06, 36.58], [-4.9, 4.35, 36.57], [-11.11, 6.46, 35.58], [-3.14, 2.95, 35.56], [-6.56, 2.99, 35.35], [-1.45, 4.48, 34.75], [-8.29, 4.51, 34.47], [-4.55, 4.77, 32.59], [-11.51, 4.75, 32.44], [-6.32, 6.31, 31.84], [-9.77, 6.31, 31.78], [-1.82, 2.85, 31.36], [-8.02, 4.96, 30.69], [-3.58, 4.3, 30.42], [-0.11, 4.29, 30.31], [-5.3, 2.78, 29.63], [-10.78, 2.77, 29.48]], "relaxed_positions_A": [[-4.8, 7.46, 7.87], [-4.68, 2.11, 8.46], [-1.51, 8.34, 8.49], [-3.65, 3.74, 9.26], [-0.3, 6.76, 9.13], [-3.53, 0.33, 9.07], [-0.36, 1.6, 9.3], [-5.28, 5.07, 8.9], [-2.06, 5.06, 8.82], [-5.42, 0.04, 10.13], [-2.33, 2.13, 9.93], [-6.08, 3.18, 10.69], [-3.08, 7.16, 10.55], [-0.46, 6.26, 11.24], [-3.58, 4.21, 11.32], [-5.51, 7.97, 12.14], [-2.41, 2.51, 12.09], [-5.54, 4.62, 12.15], [-2.42, 5.9, 12.1], [-0.87, 1.06, 12.12], [-3.88, 1.0, 12.18], [-1.29, 4.21, 12.91], [-4.38, 6.29, 12.92], [-1.86, 7.34, 13.56], [-4.97, 3.15, 13.56], [-2.46, 2.1, 14.22], [-5.56, 0.0, 14.22], [-1.31, 3.78, 15.02], [-4.41, 6.71, 15.02], [-1.31, 0.42, 15.02], [-4.41, 1.68, 15.02], [-2.86, 5.24, 15.02], [-5.97, 5.24, 15.02], [-3.26, 0.0, 15.81], [-0.16, 2.1, 15.81], [-3.86, 3.15, 16.46], [-0.76, 7.34, 16.46], [-4.46, 6.29, 17.12], [-1.36, 4.2, 17.12], [-3.31, 7.97, 17.92], [-0.21, 2.52, 17.92], [-3.31, 4.61, 17.92], [-0.21, 5.87, 17.92], [-4.86, 1.05, 17.92], [-1.76, 1.05, 17.92], [-5.26, 4.2, 18.71], [-2.16, 6.29, 18.71], [-5.86, 7.34, 19.37], [-2.76, 3.15, 19.37], [-0.25, 2.1, 20.02], [-3.36, 0.0, 20.02], [-5.31, 3.78, 20.82], [-2.21, 6.71, 20.82], [-5.31, 0.42, 20.82], [-2.21, 1.68, 20.82], [-0.66, 5.24, 20.82], [-3.76, 5.24, 20.82], [-1.06, 0.0, 21.61], [-4.16, 2.1, 21.61], [-1.66, 3.15, 22.27], [-4.76, 7.34, 22.27], [-2.24, 6.29, 22.91], [-5.33, 4.22, 22.91], [-1.11, 7.98, 23.69], [-4.23, 2.52, 23.73], [-1.08, 4.63, 23.66], [-4.2, 5.89, 23.73], [-2.74, 1.01, 23.66], [-5.73, 1.04, 23.67], [-3.03, 4.21, 24.5], [-6.15, 6.26, 24.59], [-3.49, 7.14, 25.27], [-0.58, 3.21, 25.18], [-4.26, 2.11, 25.88], [-1.19, 8.44, 25.7], [-2.95, 3.72, 26.54], [-6.33, 6.76, 26.68], [-3.08, 0.37, 26.69], [-6.22, 1.63, 26.57], [-4.54, 5.01, 27.0], [-1.38, 5.11, 26.97], [-5.06, 8.32, 27.29], [-1.91, 2.13, 27.4], [-1.83, 7.51, 27.99], [-11.0, 7.46, 7.87], [-10.89, 2.11, 8.46], [-7.72, 8.34, 8.49], [-9.86, 3.74, 9.26], [-6.51, 6.76, 9.13], [-9.73, 0.33, 9.07], [-6.57, 1.6, 9.3], [-11.49, 5.07, 8.9], [-8.27, 5.06, 8.82], [-11.62, 0.04, 10.13], [-8.53, 2.13, 9.93], [-12.28, 3.18, 10.69], [-9.29, 7.16, 10.55], [-6.67, 6.26, 11.24], [-9.79, 4.21, 11.32], [-11.71, 7.97, 12.14], [-8.61, 2.51, 12.09], [-11.74, 4.62, 12.15], [-8.62, 5.9, 12.1], [-7.07, 1.06, 12.12], [-10.08, 1.0, 12.18], [-7.5, 4.21, 12.91], [-10.59, 6.29, 12.92], [-8.07, 7.34, 13.56], [-11.17, 3.15, 13.56], [-8.67, 2.1, 14.22], [-11.77, 0.0, 14.22], [-7.52, 3.78, 15.02], [-10.62, 6.71, 15.02], [-7.52, 0.42, 15.02], [-10.62, 1.68, 15.02], [-9.07, 5.24, 15.02], [-12.17, 5.24, 15.02], [-9.47, 0.0, 15.81], [-6.37, 2.1, 15.81], [-10.07, 3.15, 16.46], [-6.97, 7.34, 16.46], [-10.67, 6.29, 17.12], [-7.56, 4.2, 17.12], [-9.52, 7.97, 17.92], [-6.41, 2.52, 17.92], [-9.52, 4.61, 17.92], [-6.41, 5.87, 17.92], [-11.07, 1.05, 17.92], [-7.96, 1.05, 17.92], [-11.47, 4.2, 18.71], [-8.37, 6.29, 18.71], [-12.07, 7.34, 19.37], [-8.96, 3.15, 19.37], [-6.46, 2.1, 20.02], [-9.56, 0.0, 20.02], [-11.52, 3.78, 20.82], [-8.41, 6.71, 20.82], [-11.52, 0.42, 20.82], [-8.41, 1.68, 20.82], [-6.86, 5.24, 20.82], [-9.96, 5.24, 20.82], [-7.26, 0.0, 21.61], [-10.37, 2.1, 21.61], [-7.86, 3.15, 22.27], [-10.96, 7.34, 22.27], [-8.44, 6.28, 22.91], [-11.53, 4.21, 22.92], [-7.31, 7.97, 23.69], [-10.4, 2.52, 23.73], [-7.29, 4.61, 23.7], [-10.4, 5.89, 23.73], [-8.94, 1.0, 23.66], [-11.98, 1.09, 23.7], [-9.23, 4.21, 24.54], [-12.37, 6.27, 24.55], [-9.72, 7.19, 25.24], [-6.66, 3.15, 25.1], [-10.5, 2.14, 25.87], [-7.36, 0.06, 25.69], [-9.24, 3.75, 26.62], [-12.51, 6.75, 26.64], [-9.28, 0.38, 26.67], [-0.04, 1.63, 26.56], [-10.87, 5.11, 26.87], [-7.57, 5.05, 26.87], [-11.3, 8.33, 27.26], [-8.14, 2.12, 27.34], [-8.1, 7.41, 27.87], [-4.78, 0.68, 52.47], [-11.64, 0.7, 52.34], [-6.48, 2.22, 51.62], [-9.94, 2.23, 51.48], [-1.98, 7.12, 51.45], [-8.19, 0.82, 50.49], [-3.71, 0.14, 50.4], [-0.32, 0.12, 50.3], [-5.4, 6.98, 49.56], [-11.0, 6.99, 49.4], [-2.23, 2.51, 47.52], [-7.8, 2.49, 47.25], [-0.49, 1.0, 46.65], [-9.49, 0.97, 46.43], [-5.04, 0.26, 46.42], [-11.25, 2.37, 45.43], [-3.29, 7.25, 45.41], [-6.7, 7.29, 45.2], [-1.59, 0.39, 44.6], [-8.43, 0.42, 44.32], [-4.7, 0.57, 42.53], [-11.54, 0.6, 42.26], [-6.42, 2.09, 41.65], [-9.84, 2.12, 41.44], [-1.88, 7.01, 41.42], [-8.08, 0.72, 40.44], [-3.63, 8.42, 40.42], [-0.22, 8.38, 40.2], [-5.33, 6.89, 39.6], [-10.91, 6.86, 39.33], [-2.23, 2.51, 37.54], [-7.8, 2.49, 37.26], [-0.49, 1.0, 36.66], [-9.49, 0.97, 36.45], [-5.04, 0.26, 36.43], [-11.25, 2.37, 35.45], [-3.29, 7.25, 35.43], [-6.7, 7.29, 35.21], [-1.59, 0.39, 34.62], [-8.43, 0.42, 34.34], [-4.63, 0.68, 32.41], [-11.55, 0.72, 32.29], [-6.42, 2.12, 31.55], [-9.8, 2.16, 31.42], [-1.87, 7.08, 31.41], [-8.09, 0.68, 30.48], [-3.63, 0.01, 30.32], [-0.15, 0.02, 30.23], [-5.44, 6.89, 29.7], [-10.75, 6.94, 29.56], [-4.78, 4.88, 52.47], [-11.64, 4.9, 52.34], [-6.48, 6.41, 51.62], [-9.94, 6.43, 51.48], [-1.98, 2.93, 51.45], [-8.19, 5.02, 50.49], [-3.71, 4.33, 50.4], [-0.32, 4.31, 50.3], [-5.4, 2.79, 49.56], [-11.0, 2.8, 49.4], [-2.23, 6.71, 47.52], [-7.8, 6.69, 47.25], [-0.49, 5.2, 46.65], [-9.49, 5.16, 46.43], [-5.04, 4.45, 46.42], [-11.25, 6.56, 45.43], [-3.29, 3.05, 45.41], [-6.7, 3.09, 45.2], [-1.59, 4.58, 44.6], [-8.43, 4.61, 44.32], [-4.7, 4.76, 42.53], [-11.54, 4.79, 42.26], [-6.42, 6.28, 41.65], [-9.84, 6.32, 41.44], [-1.88, 2.82, 41.42], [-8.08, 4.92, 40.44], [-3.63, 4.22, 40.42], [-0.22, 4.18, 40.2], [-5.33, 2.7, 39.6], [-10.91, 2.66, 39.33], [-2.23, 6.71, 37.54], [-7.8, 6.69, 37.26], [-0.49, 5.2, 36.66], [-9.49, 5.16, 36.45], [-5.04, 4.45, 36.43], [-11.25, 6.56, 35.45], [-3.29, 3.05, 35.43], [-6.7, 3.09, 35.21], [-1.59, 4.58, 34.62], [-8.43, 4.61, 34.34], [-4.6, 4.74, 32.47], [-11.59, 4.71, 32.31], [-6.41, 6.24, 31.78], [-9.85, 6.28, 31.69], [-1.87, 2.86, 31.28], [-8.1, 4.96, 30.56], [-3.61, 4.29, 30.32], [-0.19, 4.3, 30.18], [-5.41, 2.84, 29.48], [-10.85, 2.8, 29.29]], "largest_force_eV_per_A": 0.038}, "notes_on_the_results": {"warnings": ["InOF's bare levels, and so the dipole, are those of its partly filled plane, and may be far from a real surface's. So may the line-up, where the crystals hardly bond."]}, "run_times": ["structure search with the learned potential PET-MAD and D3 (268 atoms): 809 s on 16 vCPUs (Intel Xeon).", "r²SCAN+rVV10 potentials and edges of a bulk crystal in our DFT code, 2 runs (12 to 20 atoms): 7 to 18 s each on 16 vCPUs (AMD EPYC).", "HSE06 band edges of a bulk crystal in our DFT code, 2 runs (12 to 20 atoms): 10 to 35 s each on 16 vCPUs (AMD EPYC).", "r²SCAN+rVV10 relaxation of a slab in our DFT code, 3 runs (100 to 268 atoms): 140 to 2,231 s each on 16 vCPUs (AMD EPYC).", "r²SCAN+rVV10 single point of a slab in our DFT code (268 atoms): 357 s on 60 vCPUs (AMD EPYC).", "r²SCAN+rVV10 single point of a slab in our DFT code, 2 runs (100 to 168 atoms): 138 to 168 s each on 16 vCPUs (AMD EPYC)."]}